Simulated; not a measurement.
{"property": "energy of slip along a plane", "host": "Ge", "host_structure": "diamond-cubic", "slip": "slip by 1/2[1 -1 0] on (1 1 0)", "series": ["The slip by 1/2[1 -1 0] on (1 1 0) in diamond-cubic crystals", "Slip in diamond-cubic Ge"], "definition": "It's the generalised stacking-fault energy: the excess over the perfect crystal, for each unit of area, as the crystal above a plane slips on that below. Its highest value is the unstable fault energy, and isn't a dislocation's Peierls barrier. On the straight path the atoms and the cell relax only along the normal. Its second half mirrors its first. On the free path they also relax sideways, at right angles to the vector. No atom relaxes along the vector, and the plane keeps its smallest cell, so a lower route may exist.", "method": "r²SCAN, with plane waves and PAW, in a leaning periodic cell of 22 atoms with no vacuum, and one slip plane in its 22 Å. The learned potential PET-MAD mapped 165 shifts, up to 1.4 Å to either side of the straight path. Its lowest route gave the free path's starts. The plane waves faded out smoothly about a cutoff of 360 eV, with Gaussian smearing of 0.05 eV, and energies are taken to zero width. It was relaxed on 7×5×2 (generalised) k-points, and its energy is on 12×8×4 (generalised). The DFT code's search for lower electronic states ran on each final structure, and included magnetic ones. HSE06, PBEsol and LDA repeated the highest points as single points on r²SCAN's structures, at 300, 300 and 300 eV. The structures were scaled by 1.000 for PBEsol and 0.991 for LDA, which brings the pure host to that functional's own volume. HSE06 took the coarser mesh, and its energies add r²SCAN's change from that to the finer one. There is no spin–orbit coupling, and no vibration or temperature. Neighbours are listed out to 3.00 Å, or to 1.22 times the nearest one's distance if that is more.", "known_errors": "The energy of slip hasn't been checked against measurements. Cells half as long again moved six curves' tops by 0.3% on average. A search on a wider grid, with about four times the points, found no lower unbroken path for any of 20 curves drawn at random.", "geometry_r2SCAN": {"vector_in_the_printed_cells_ang": [4.014, 0.0, 0.0], "its_length_ang": 4.014, "gap_between_the_atomic_planes_ang": 2.007}, "straight_path": {"highest_energy_mJ_per_m2": {"r2SCAN": 1720, "HSE06": 1811, "PBEsol": 1294, "LDA": 1351}, "agreement": "The methods agree on the sign. They span 517, or 33% of their mean size.", "its_share_of_the_vector": 0.5, "steepest_slope_r2SCAN_GPa": 14.49, "curve_r2SCAN": {"share_of_the_vector": [0.071, 0.143, 0.214, 0.286, 0.357, 0.429, 0.5], "energy_mJ_per_m2": [51.5, 208, 471, 834, 1243, 1576, 1720], "restoring_stress_GPa": [3.6, 7.3, 11.01, 13.97, 13.71, 9.18, 0.0], "expansion_along_the_normal_ang": [-0.01, -0.03, -0.06, -0.11, -0.16, -0.23, -0.29], "gap_on_the_mesh_eV": [0.45, 0.41, 0.29, 0.0, 0.0, 0.0, 0.0], "shortest_distance_across_the_plane_ang": ["Ge–Ge 2.46", "Ge–Ge 2.49", "Ge–Ge 2.52", "Ge–Ge 2.58", "Ge–Ge 2.68", "Ge–Ge 2.79", "Ge–Ge 2.93"]}, "at_the_highest_point_r2SCAN": {"on_the_coarser_mesh_mJ_per_m2": 1720, "nearest_inequivalent_atoms": [{"element": "Ge", "height_ang": -4.86, "neighbours_ang": "4 Ge at 2.460", "bader_charge_e": 0.0}, {"element": "Ge", "height_ang": -2.85, "neighbours_ang": "3 Ge at 2.459, 1 Ge at 2.494", "bader_charge_e": -0.03}, {"element": "Ge", "height_ang": -0.8, "neighbours_ang": "2 Ge at 2.458, 1 Ge at 2.494, 2 Ge at 2.934", "bader_charge_e": 0.02}], "cell_ang": [[4.014, 0.0, 0.0], [0.0, 5.677, 0.0], [0.0, -2.838, 21.785]], "atoms_ang": ["Ge 2.007 2.838 1.165", "Ge 0.000 4.258 1.165", "Ge 0.000 0.000 3.174", "Ge 2.007 1.419 3.174", "Ge 2.007 2.838 5.185", "Ge 0.000 4.258 5.185", "Ge 0.000 0.000 7.197", "Ge 2.007 1.419 7.197", "Ge 2.007 2.838 9.248", "Ge 0.000 4.258 9.248", "Ge 2.007 0.000 10.849", "Ge 0.000 1.419 10.849", "Ge 0.000 2.838 12.900", "Ge 2.007 -1.419 12.900", "Ge 2.007 0.000 14.912", "Ge 0.000 1.419 14.912", "Ge 0.000 2.838 16.922", "Ge 2.007 -1.419 16.922", "Ge 2.007 0.000 18.931", "Ge 0.000 1.419 18.931", "Ge 0.000 2.838 20.941", "Ge 2.007 -1.419 20.941"]}}, "free_path": "It leapt 2.8 Å sideways between two points, past a ridge that wasn't calculated, so it gives no barrier.", "perfect_crystal_r2SCAN": {"space_group": "Fd-3m (227)", "unstrained_cell_to_which_the_indices_refer": {"a_ang": 5.677, "b_ang": 5.677, "c_ang": 5.677, "alpha": 90.0, "beta": 90.0, "gamma": 90.0}, "bulk_modulus_at_fixed_shape_and_sites_GPa": 72, "unstrained_gap_eV": 0.36, "atoms": [{"element": "Ge", "neighbours_ang": "4 Ge at 2.458", "bader_charge_e": 0.0}]}, "run_times": ["r²SCAN relaxation of the perfect crystal, in the DFT code (2 atoms): 8 s on 8 vCPUs (AMD EPYC).", "a search of paths of slip on the learned potential PET-MAD (12 atoms): 27 s on 16 vCPUs (Intel Xeon).", "r²SCAN single points of the perfect crystal, in the DFT code (22 atoms): 238 s on 8 vCPUs (AMD EPYC 9755).", "r²SCAN relaxations and single points along a slip, in the DFT code, 4 runs (22 atoms): 511 to 6,342 s each on 16 vCPUs (Intel Xeon Platinum 8259CL, Intel Xeon Platinum 8375C).", "HSE06 single points on r²SCAN's structures, in the DFT code (22 atoms): 896 s on 16 vCPUs (Intel Xeon Platinum 8375C).", "PBEsol search for the perfect crystal's volume, in the DFT code (2 atoms): 3 s on 8 vCPUs (AMD EPYC).", "PBEsol single points on r²SCAN's structures, in the DFT code (22 atoms): 182 s on 16 vCPUs (AMD EPYC 9755).", "LDA search for the perfect crystal's volume, in the DFT code (2 atoms): 4 s on 8 vCPUs (AMD EPYC).", "LDA single points on r²SCAN's structures, in the DFT code (22 atoms): 154 s on 16 vCPUs (AMD EPYC 9755)."]}